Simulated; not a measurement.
{"formula": "K6SrO4", "space_group": "P6_3mc", "property": "orbital make-up of the electronic states", "method": {"name": "r²SCAN, with Löwdin's projections of the states", "program": "our DFT code", "known_error": "In our tests on 61 crystals, our DFT code and VASP agreed within 0.05 eV on a centre and 1 point on a share nine times in ten, but another choice of orbitals often changes a share by 10 to 60% of itself, and typically moves a centre by 0.1 eV, or by 0.3 for an early metal's d and 0.7 for a metal's p."}, "notes": ["Our DFT code projects the states on free atoms' orbitals, made orthogonal by Löwdin's method, and our own script averages over energy, so counts and shares are approximate.", "A shell's centre is the mean energy of the middle 80% of its filled states, over all its element's atoms, and its marks are the means around their 10% and 90% points. Its count includes its share of the bonds, so a formally empty shell has one too.", "What a shell has below the lowest energy that is counted, as in the 2s bands of N, O and F, is left out, so its count can be short.", "Energies are from the valence-band top, and states are counted down to −12 eV, or −17 for K 3p. A shell may have gaps between its marks, so its centre is a mean and needn't be a level. Weight in a distant band can pull a mark far out, and the centre too.", "The shares of the highest filled and the lowest empty state are means over any states that are degenerate with them. Those within 0.3 eV can differ, since a flatter band nearby can outweigh that state.", "The empty d shell of Sr is projected on for the shares, and not for the counts.", "The d shell of Sr is wide enough to take in part of the neighbours' states, so its weight in the filled states can be too high.", "The remaining notes are on the crystal's structure and ground state.", "The gap in r²SCAN is typically 20 to 30% too narrow, by our tests."], "caution": "Some of these results are doubtful; see the notes after them.", "values": {"filled_shells": {"K 3p": {"electrons_per_atom": 6.0, "centre_eV": -13.3, "lower_mark_eV": -13.8, "upper_mark_eV": -12.9}, "O 2p": {"electrons_per_atom": 5.4, "centre_eV": -0.4, "lower_mark_eV": -0.8, "upper_mark_eV": -0.1}}, "shares_within_0.3_eV_of_the_valence_band_top_percent": {"O 2p": 92, "Sr 4d": 1, "the rest": 7}, "shares_within_0.3_eV_of_the_conduction_band_bottom_percent": {"O 2p": 6, "Sr 4d": 1, "the rest": 93}, "shares_of_the_highest_filled_state_percent": {"O 2p": 93, "Sr 4d": 1, "the rest": 6}, "shares_of_the_lowest_empty_state_percent": {"O 2p": 3, "the rest": 97}}, "structure": {"cell": {"a": 8.909, "c": 6.697}, "sites": [["K", "6c", 0.138, 0.862, 0], ["K", "6c", 0.4626, 0.5374, 0.3219], ["Sr", "2b", "1/3", "2/3", 0.7222], ["O", "2b", "1/3", "2/3", 0.0727], ["O", "6c", 0.1876, 0.8124, 0.604]], "relaxed_in": "r²SCAN", "starting_structure": "a guess, made by putting other elements into another crystal's structure, and relaxing or resizing it with learned potentials"}, "ground_state": {"method": "r²SCAN", "program": "our DFT code", "energy_above_hull_meV_per_atom": 30, "magnetic_order": "none"}, "notes_on_the_results": {"notes": ["The highest energy at which K 3p holds most of the states is −12.78 eV, and the next band begins 11.80 eV above that.", "The rest of the states lies in shells that aren't named, such as most elements' outer s, or in no orbital, as between the atoms. At the conduction-band bottom it is so large that the named shells are a poor description. Most metals' empty p shells aren't projected on, so their neighbours' counts and shares take in part of that weight."]}, "run_times": {"this_property": ["Our DFT code, r²SCAN single point with density of states, 2 runs (22 atoms, 4×4×4 k-mesh, 441-point k-mesh for the density of states): 55 to 63 s each on 16 vCPUs (Intel Xeon).", "Of these, the runs added for the analysis of the shells (methods run: r²SCAN) used 17 vCPU-minutes.", "Of these, the runs added for the analysis of the band edges (methods run: r²SCAN) used 15 vCPU-minutes.", "A calculation may also rest on runs that weren't added for it."]}}